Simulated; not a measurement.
{"formula": "Cs2SnH4F10", "space_group": "P2_1/c", "property": "Bader charges", "method": {"name": "r²SCAN, with Bader's analysis of the density", "program": "our DFT code", "known_error": "In our tests on over 100 crystals, our DFT code's and VASP's mean charges of an element differed by 0.01 e in the median, and by about 0.3 e at most, in perchlorates, where our DFT code's match a calculation with all the electrons."}, "notes": ["A Bader charge is not an oxidation state: in a salt it's usually smaller, and in an alloy it also counts how the atoms share the space.", "Our own script averages the atoms' charges, and gives any maximum of the density on a bond between two like atoms of a non-metal or metalloid to those atoms.", "The values leave out spin–orbit coupling.", "The remaining notes are on the crystal's structure and ground state.", "The gap of a halide in r²SCAN is typically 25 to 35% too narrow, by our tests."], "structure": {"cell": {"a": 7.819, "b": 7.049, "c": 10.466, "beta": 115.56}, "sites": [["Cs", "4e", 0.3712, 0.2161, 0.8344], ["Sn", "2a", 0, 0, 0], ["H", "4e", 0.1809, 0.5898, 1.0014], ["H", "4e", 0.2209, 0.7032, 0.7761], ["F", "4e", 0.0224, 0.7333, 0.9489], ["F", "4e", 0.0488, 0.5807, 0.6949], ["F", "4e", 0.2728, 0.0345, 0.065], ["F", "4e", 0.2872, 0.5047, 0.0356], ["F", "4e", 0.3369, 0.7266, 0.3219]], "relaxed_in": "r²SCAN", "starting_structure": "a guess, made by putting other elements into another crystal's structure, and relaxing or resizing it with learned potentials"}, "values": {"mean_charges_e": {"Cs": 0.95, "Sn": 2.83, "H": 0.75, "F": -0.77}, "mean_basin_volumes_Å3": {"Cs": 35.2, "Sn": 9.3, "H": 1.0, "F": 17.2}}, "ground_state": {"method": "r²SCAN", "program": "our DFT code", "energy_above_hull_meV_per_atom": 0, "magnetic_order": "none"}, "run_times": {"this_property": ["Our DFT code, r²SCAN single point with Bader charges (34 atoms, 72 k-points): 19 s on 16 vCPUs (Intel Xeon)."]}}